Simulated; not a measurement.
{"formula": "La6TcCl10", "space_group": "P1", "property": "Bader charges", "method": {"name": "r²SCAN+rVV10, with Bader's analysis of the density", "program": "our DFT code", "known_error": "In our tests on over 100 crystals, our DFT code's and VASP's mean charges of an element differed by 0.01 e in the median, and by about 0.3 e at most, in perchlorates, where our DFT code's match a calculation with all the electrons."}, "notes": ["Sites are numbered by element in the order of the structure's list, and are given only where an element's atoms differ by 0.05 e or more.", "A Bader charge is not an oxidation state: in a salt it's usually smaller, and in an alloy it also counts how the atoms share the space.", "Our own script averages the atoms' charges, and gives any maximum of the density on a bond between two like atoms of a non-metal or metalloid to those atoms.", "The remaining notes are on the crystal's structure and ground state.", "r²SCAN+rVV10 can choose the wrong magnetic order, or give one to a crystal that really has none."], "caution": "The crystal's structure or ground state is in some doubt; see the notes after the results.", "structure": {"cell": {"a": 7.553, "b": 8.935, "c": 8.926, "alpha": 110.16, "beta": 111.72, "gamma": 98.69}, "sites": [["La", "1a", 0, 0, 0], ["La", "1a", 0.1343, 0.3703, 0.8788], ["La", "1a", 0.3036, 0.8009, 0.7824], ["La", "1a", 0.4417, 0.156, 0.6563], ["La", "1a", 0.5873, 0.2747, 0.2004], ["La", "1a", 0.858, 0.8776, 0.4566], ["Tc", "1a", 0.2279, 0.0587, 0.8255], ["Cl", "1a", -0.0141, 0.6574, 0.86], ["Cl", "1a", 0.1422, 0.8858, 0.3106], ["Cl", "1a", 0.3042, 0.2697, 0.3445], ["Cl", "1a", 0.4322, 0.4971, 0.787], ["Cl", "1a", 0.4753, 0.577, 0.2217], ["Cl", "1a", 0.6106, 0.8716, 0.656], ["Cl", "1a", 0.6791, 0.9524, 0.1282], ["Cl", "1a", 0.7708, 0.2055, 0.535], ["Cl", "1a", 0.8346, 0.2884, 1.0002], ["Cl", "1a", 0.9622, 0.5758, 0.4312]], "relaxed_in": "r²SCAN+rVV10", "starting_structure": "a guess, made by putting other elements into another crystal's structure, and relaxing or resizing it with learned potentials"}, "values": {"mean_charges_e": {"La": 1.65, "Tc": -2.08, "Cl": -0.78}, "charges_of_unlike_sites_e": {"La1": 1.66, "La2": 1.62, "La3": 1.37, "La4": 1.65, "La5": 1.79, "La6": 1.79}, "mean_basin_volumes_Å3": {"La": 23.5, "Tc": 34.0, "Cl": 31.7}}, "ground_state": {"method": "r²SCAN+rVV10", "program": "our DFT code", "energy_above_hull_meV_per_atom": 3, "magnetic_order": "ferromagnetic", "kind_of_order_is_decided_in_this_method": false}, "notes_on_the_results": {"notes": ["The remaining notes are on the crystal's structure and ground state.", "The magnetic order is undecided, since a rougher run with opposed spins, which are slight within the atomic spheres, ended near or below parallel spins and wasn't followed up.", "In r²SCAN+rVV10, a gap as narrow as this crystal's is often half the real one, or less."]}, "run_times": {"this_property": ["Our DFT code, r²SCAN+rVV10 single point with Bader charges (17 atoms, 96 k-points, spin-polarised): 3.8 min on 16 vCPUs (Intel Xeon)."]}}